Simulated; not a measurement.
{"formula": "Ti5AlSn2", "space_group": "I4/mcm", "property": "altermagnetism and spin splitting", "method": {"name": "r²SCAN", "program": "dft", "known_error": "Its classing of a given order agreed with a second analysis for all 137 antiferromagnets in our tests, so it is as sure as the calculated order and structure."}, "notes": ["The values leave out spin–orbit coupling.", "The remaining notes are on the crystal's structure and ground state.", "r²SCAN can give a metal moments that are too large, or that the real one lacks, and can choose the wrong order."], "caution": "The crystal's structure or ground state is in some doubt; see the notes after the results.", "values": {"is_altermagnet": false, "largest_spin_moment_within_a_sphere_μB": 0.59, "best_other_order_less_best_altermagnet_meV_per_magnetic_atom": -9.8}, "structure": {"cell": {"a": 10.602, "c": 5.148}, "sites": [["Ti", "4b", 0, 0.5, 0.25], ["Ti", "16k", 0.0746, 0.2182, 0], ["Al", "4a", 0, 0, 0.25], ["Sn", "8h", 0.1646, 0.6646, 0]], "relaxed_in": "r²SCAN", "starting_structure": "a guess, made by putting other elements into another crystal's structure, and relaxing or resizing it with learned potentials"}, "ground_state": {"method": "r²SCAN", "program": "dft", "energy_above_hull_meV_per_atom": 0, "magnetic_order": "antiferromagnetic", "kind_of_order_is_decided_in_this_method": false}, "notes_on_the_results": {"notes": ["In the calculated order, spins are parallel out to 3.11 Å, and opposed in all of the Ti2–Ti2 pairs at 3.36 Å and in all at 3.46 Å. An element's sites are numbered as they come in the structure. The real crystal's pattern can be another.", "It isn't an altermagnet, since a translation takes one spin's atoms to the other's, which makes the two spins' bands the same at every k-point. Of the orders that were searched, the best altermagnet lies 9.8 meV per magnetic atom higher. That compares the best order of each sort on the structure and k-points of the search's rougher runs, and so leaves out what each gains by relaxing.", "The remaining notes are on the crystal's structure and ground state.", "The magnetic order is undecided, since the lowest states are too close to rank with confidence."]}}